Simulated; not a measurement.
{"formula": "RbLi2VS4", "space_group": "Ama2", "property": "effective masses", "method": {"name": "r²SCAN+rVV10 without spin–orbit coupling or phonons, as the bare bands' conductivity masses, averaged over each edge's carriers at 300 K", "program": "The DFT code and BoltzTraP2 26.3.1"}, "notes": ["A carrier's mass is the harmonic mean over directions.", "The distance to the next band is the least at one k-point, among the states within 0.1 eV of the edge.", "Coordinates of k are in the reciprocal axes of the conventional cell.", "The remaining notes are on the crystal's structure and ground state.", "The gap in r²SCAN+rVV10 is typically 20 to 30% too narrow, by our tests."], "caution": "Some of these results are doubtful; see the notes after them.", "values": {"electron_mass_mₑ": 3.0, "electron_masses_by_direction_mₑ": {"along c": 1.8, "along a": 3.6, "along b": 7.3}, "electron_density_of_states_mass_mₑ": 4.1, "effective_density_of_conduction_states_at_300_K_per_cm3": 2.1e+20, "conduction_bottom_at": "Γ", "distance_to_the_next_conduction_band_eV": 0.0, "hole_mass_mₑ": 1.5, "hole_masses_by_direction_mₑ": {"along b": 1.3, "along a": 1.4, "along c": 2.0}, "hole_density_of_states_mass_mₑ": 1.4, "effective_density_of_valence_states_at_300_K_per_cm3": 4.3e+19, "valence_top_at": "zone-boundary point k = (0, 1, 0)", "distance_to_the_next_valence_band_eV": 0.5}, "structure": {"cell": {"a": 7.409, "b": 18.447, "c": 5.765}, "sites": [["Rb", "4b", 0.25, 0.183, 0], ["Li", "4a", 0, 0, 0.3112], ["Li", "4b", 0.25, 0.3932, 0.248], ["V", "4b", 0.25, 0.3806, 0.7486], ["S", "4b", 0.25, 0.2923, 0.5142], ["S", "4b", 0.25, 0.481, 0.5522], ["S", "8c", 0.0144, 0.3784, 0.9663]], "relaxed_in": "r²SCAN+rVV10", "starting_structure": "a guess, made by putting other elements into another crystal's structure, and relaxing or resizing it with learned potentials"}, "ground_state": {"method": "r²SCAN+rVV10", "program": "dft", "energy_above_hull_meV_per_atom": 4, "magnetic_order": "none"}, "notes_on_the_results": {"on_the_method": {"known_error": "We have no test on bands as narrow as its electrons', whose masses depend strongly on the functional, and whose real carriers often hop as small polarons, while in our tests the holes' masses of nine semiconductors were 13% off HSE06's."}}, "run_times": {"this_property": ["r²SCAN+rVV10 single point with band energies, 5 runs (16 atoms, 24 k-points): from 5 s (bands at 34 k-points) to 39 s (bands at 320 k-points) on 16 vCPUs, summing to 1.9 min.", "BoltzTraP2, band interpolation and Boltzmann transport (16 atoms, 8 bands, 234 irreducible k-points): 4 s on 4 vCPUs (Intel Xeon).", "Together these used 30 vCPU-minutes."]}}